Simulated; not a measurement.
{"formula": "Sr2Eu2P2O", "space_group": "I4/mmm", "property": "Bader charges", "method": {"name": "r²SCAN+rVV10, with Bader's analysis of the density", "program": "our DFT code", "known_error": "In our tests on over 100 crystals, our DFT code's and VASP's mean charges of an element differed by 0.01 e in the median, and by about 0.3 e at most, in perchlorates, where our DFT code's match a calculation with all the electrons."}, "notes": ["A Bader charge is not an oxidation state: in a salt it's usually smaller, and in an alloy it also counts how the atoms share the space.", "Our own script averages the atoms' charges, and gives any maximum of the density on a bond between two like atoms of a non-metal or metalloid to those atoms.", "Electrons between the atoms, as in an electride, count as an atom's unless the density has a maximum there.", "The remaining notes are on the crystal's structure and ground state.", "r²SCAN can make the volume of a compound of divalent Eu 5% too small."], "caution": "The crystal's structure or ground state is in some doubt; see the notes after the results.", "structure": {"cell": {"a": 4.711, "c": 15.777}, "sites": [["Sr", "4e", 0, 0, 0.1745], ["Eu", "4c", 0, 0.5, 0], ["P", "4e", 0, 0, 0.3682], ["O", "2a", 0, 0, 0]], "relaxed_in": "r²SCAN+rVV10", "starting_structure": "a guess, made by putting other elements into another crystal's structure, and relaxing or resizing it with learned potentials"}, "values": {"mean_charges_e": {"Sr": 1.42, "Eu": 1.34, "P": -2.03, "O": -1.46}, "mean_basin_volumes_Å3": {"Sr": 21.2, "Eu": 18.8, "P": 40.8, "O": 13.4}}, "ground_state": {"method": "r²SCAN+rVV10", "program": "our DFT code", "energy_above_hull_meV_per_atom": 0, "magnetic_order": "ferromagnetic", "kind_of_order_is_decided_in_this_method": false}, "notes_on_the_results": {"notes": ["The remaining notes are on the crystal's structure and ground state.", "The magnetic order is undecided, since the lowest states are too close to rank with confidence.", "r²SCAN puts europium's filled 4f states too high, which often closes a gap, and then makes its magnetic order unreliable. In that functional the crystal's electrons nearly fill whole bands, so the real one may well be a semiconductor.", "r²SCAN+rVV10 can choose the wrong magnetic order in a metal."]}, "run_times": {"this_property": ["Our DFT code, r²SCAN+rVV10 single point with Bader charges (7 atoms, 512 k-points, spin-polarised): 56 s on 16 vCPUs (Intel Xeon)."]}}